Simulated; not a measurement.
{"formula": "Mg4Rh7Sb6", "space_group": "Im-3m", "property": "Bader charges", "method": {"name": "r²SCAN, with Bader's analysis of the density", "program": "our DFT code", "known_error": "In our tests on over 100 crystals, our DFT code's and VASP's mean charges of an element differed by 0.01 e in the median, and by about 0.3 e at most, in perchlorates, where our DFT code's match a calculation with all the electrons."}, "notes": ["Sites are numbered by element in the order of the structure's list, and are given only where an element's atoms differ by 0.05 e or more.", "A Bader charge is not an oxidation state: in a salt it's usually smaller, and in an alloy it also counts how the atoms share the space.", "Our own script averages the atoms' charges, and gives any maximum of the density on a bond between two like atoms of a non-metal or metalloid to those atoms.", "Electrons between the atoms, as in an electride, count as an atom's unless the density has a maximum there.", "The values leave out spin–orbit coupling."], "structure": {"cell": {"a": 8.503}, "sites": [["Mg", "8c", 0.25, 0.25, 0.25], ["Rh", "2a", 0, 0, 0], ["Rh", "12d", 0.25, 0, 0.5], ["Sb", "12e", 0.3135, 0, 0]], "relaxed_in": "r²SCAN", "starting_structure": "a guess, made by putting other elements into another crystal's structure, and relaxing or resizing it with learned potentials"}, "values": {"mean_charges_e": {"Mg": 1.63, "Rh": -0.84, "Sb": -0.1}, "charges_of_unlike_sites_e": {"Rh1": -0.61, "Rh2": -0.88}, "mean_basin_volumes_Å3": {"Mg": 6.2, "Rh": 20.5, "Sb": 23.2}}, "ground_state": {"method": "r²SCAN", "program": "our DFT code", "energy_above_hull_meV_per_atom": 36, "magnetic_order": "none"}, "run_times": {"this_property": ["Our DFT code, r²SCAN single point with Bader charges (17 atoms, 7×7×7 k-mesh): 73 s on 4 vCPUs (Intel Xeon)."]}}